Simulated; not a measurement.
{"subject": "Diffusion of Ti in place of Si, with one Si vacancy, along the coincidence interface of tetragonal MoSi2(110) with Ti-terminated TiN(111)", "series": ["Vacancies, alone or with a guest, diffusing along the coincidence interface of tetragonal MoSi2(110) with Ti-terminated TiN(111), in which the moving element changes", "Diffusion of Ti in place of Si, with one Si vacancy, along interfaces of MoSi2 (C11b), in which the liner or cap changes"], "method": "Plane-wave PAW r²SCAN, at a cutoff of 510 eV, with no spin–orbit coupling, zero-point energy, tunnelling or entropy. The periodic cell has 135 sites and one defect, 9.0 Å from its images. Its size is fixed, as are the atoms at its second interface, 13.6 Å away through the MoSi2 and 9.6 Å on the other side. The perfect crystal's cell has 81 sites, and meshes that are about as dense. The perfect crystal's lowest form was also relaxed in r²SCAN in a cell of 432 sites. That changes its lowest energy by -0.54 eV in r²SCAN, -0.45 eV in PBEsol and -0.45 eV in RPBE, and the segregation energies count from there. The perfect crystal's barriers are still the smaller cell's. A learned potential proposed the defect's forms and the hops between them, some of several atoms at once, from 4.5 Å into the MoSi2, where heights are negative, to 1.0 Å beyond the interface. The guest wasn't tried on the sites of the TiN or inside that, where it may lie lower. An optimiser of ours then relaxed on r²SCAN's forces the forms that might be lowest, and the forms and saddles of the lowest routes, aiming at 0.03 eV/Å, on 6 k-points and with a Gaussian smearing of 0.25 eV. Those runs had no spin. It passed by those of the host's hops that the potential, corrected by the case's DFT results, put about 0.3 eV or more under their route's top. Hops in which atoms pass from site to site in a ring round the cell, or that take an antisite about half its width from the rest of the defect, were left out. Each relaxed hop was traced from end to end, in steps that move no atom by more than about 1 Å, so a short one may have no points but its ends and its top. No frequencies were calculated. Each energy is a single point on 35 k-points, with a search for lower electronic states, extrapolated from a smearing of 0.15 eV. There the program solves a few k-points and interpolates to the rest, and the search's trials take a coarser mesh. The other methods are such single points on r²SCAN's deciding structures, on 35 k-points, scaled to their own volume of MoSi2: PBEsol (480 eV, lengths × 0.9978) and RPBE (480 eV, lengths × 1.0101). Lengths, charges and moments are r²SCAN's. A route is a chain of hops that carries Ti on without end, at least partly along the named direction, and its migration barrier is its highest point over that defect's lowest form. A guest and its vacancy or extra atom travel together, within about half the cell's width, so routes on which they part are left out. Of the host's atoms only Si was sent from site to site, so forms and routes with antisites weren't sought, though any that turned up count. They could raise or lower the barrier. Each migration barrier counts from the lowest state in its own cell, so where the interface binds the mover it can have a higher one than the crystal and still carry more.", "known_errors": "In random cases without a gap, a second search, twice as hard and on another potential, changed the easiest direction's value by 0.03 eV on average (2% of the mean value), and by over 0.1 eV in 4 of 32, and the other direction's by 0.02 eV on average (1% of the mean value), and by over 0.1 eV in 3 of 32. In tests, mostly of metals' grain boundaries, a new search in a cell of about twice the area changed the easiest direction's value by 0.15 eV on average (8% of the mean value), and by over 0.1 eV in 7 of 12, and the other direction's by 0.13 eV on average (6% of the mean value), and by over 0.1 eV in 3 of 11. One ordered boundary or interface at 0 K isn't a real one, which is more disordered and has many routes. In MoSi2 and WSi2 a defect's energy can converge slowly with the cell's size. So a weak binding's sign may differ at a lower coverage. ", "lab_check": "This sort missed its lab check, of activation energies along wires' interfaces. Differences between liners or caps were off by 0.39 eV, or 128% of their measured size. Real liners and caps are often amorphous, and ours are crystals.", "clean_interface": {"method": "r²SCAN", "surface_cells_of_wire_and_partner": [4, 9], "angle_between_their_shortest_lattice_vectors_deg": 0.1, "wire_strain_percent": 0, "partner_principal_strains_percent": [0.9, 0.6], "wire_thickness_A": 13.6, "partner_thickness_A": 9.6, "wire_atoms_in_a_full_layer": 12, "wire_atoms_added_at_the_interface": 0, "wires_outer_layers": [{"atoms": 12, "spacing_from_the_partners_first_layer_A": 2.34}], "pairs_across_the_interface": {"Mo-N": {"shortest_A": 3.6}, "Mo-Ti": {"shortest_A": 2.52, "within_3.77_A": {"pairs_per_nm2": 24.0, "mean_A": 3.26}}, "Si-N": {"shortest_A": 3.49}, "Si-Ti": {"shortest_A": 2.47, "within_3.25_A": {"pairs_per_nm2": 19.8, "mean_A": 2.66}}}, "work_of_separation_J_m2": 4.33, "work_of_parting_one_layer_within_the_wire_J_m2": 3.93, "found_by": "learned potentials' searches over translations and the number of the wire's formula units, with the lowest forms relaxed in r²SCAN. The orientation and termination were chosen, and the interface was kept sharp."}, "in_the_perfect_crystal": [{"defect": "Ti in place of Si, with one Si vacancy", "searched": {"PET-MAD": {"starts": 42, "forms": 11, "paths": 26}, "r²SCAN": {"forms": 2, "paths": 2, "further_tops_looked_at": 1}}, "forms": [{"form": "A", "Ti": {"neighbours_A": {"Mo": [2.48, 2.57, 2.81, 2.81, 3.22], "Si": [2.59, 2.59, 2.75, 2.75, 2.82, 2.96]}, "next_atom_beyond_those_A": 3.61, "Voronoi_volume_A3": 16.1, "from_the_nearest_Si_site_A": 0.62, "Bader_charge_e": 1.31}, "emptiest_Si_site_before_it_was_emptied": {"neighbours_A": {"Si": [2.58, 2.63, 2.63, 2.63, 2.63, 3.2, 3.2, 3.2, 3.2], "Mo": [2.6, 2.6, 2.6, 2.6, 2.62]}, "next_atom_beyond_those_A": 4.11, "Voronoi_volume_A3": 13.4}, "nearest_atom_to_that_site_now_A": 2.01, "Ti_to_that_A": 2.01, "over_the_lowest_form_eV": {"r²SCAN": 0.0}}, {"form": "B", "Ti": {"neighbours_A": {"Si": [2.62, 2.62, 2.62, 2.67, 2.67, 3.17, 3.17, 3.28], "Mo": [2.63, 2.65, 2.65, 2.69, 2.69]}, "next_atom_beyond_those_A": 4.04, "Voronoi_volume_A3": 14.1, "from_the_nearest_Si_site_A": 0.06, "Bader_charge_e": 1.27}, "emptiest_Si_site_before_it_was_emptied": {"neighbours_A": {"Si": [2.58, 2.63, 2.63, 2.63, 2.63, 3.2, 3.2, 3.2, 3.2], "Mo": [2.6, 2.6, 2.6, 2.6, 2.62]}, "next_atom_beyond_those_A": 4.11, "Voronoi_volume_A3": 13.4}, "nearest_atom_to_that_site_now_A": 2.48, "Ti_to_that_A": 3.16, "over_the_lowest_form_eV": {"r²SCAN": 0.77}}], "main_hops": [{"hop": 1, "between_forms": ["A", "A"], "atoms_that_move_A": [["Ti", 1.4]], "Ti_at_the_top": {"neighbours_A": {"Mo": [2.46, 2.46], "Si": [2.6, 2.61, 2.61, 2.61]}, "next_atom_beyond_those_A": 3.2, "Voronoi_volume_A3": 16.7, "Bader_charge_e": 1.3}, "top_over_its_two_ends_eV": {"r²SCAN": [0.23, 0.23]}, "top_over_the_lowest_form_eV": {"r²SCAN": 0.23}}, {"hop": 2, "between_forms": ["A", "B"], "atoms_that_move_A": [["Si", 2.45]], "Si_at_the_top": {"neighbours_A": {"Mo": [2.37, 2.44, 2.83], "Si": [2.44, 2.52, 2.81], "Ti": [2.68]}, "next_atom_beyond_those_A": 3.13, "Voronoi_volume_A3": 16.3, "Bader_charge_e": -0.08}, "top_over_its_two_ends_eV": {"r²SCAN": [1.11, 0.34]}, "top_over_the_lowest_form_eV": {"r²SCAN": 1.11}}], "lowest_route_in_any_direction": {"hops_in_a_repeat": 10, "repeat_A": 4.53, "highest_hop": 2, "migration_barrier_eV": {"r²SCAN": 1.11, "PBEsol": 1.11, "RPBE": 1.05}}}], "at_the_interface": [{"defect": "Ti in place of Si, with one Si vacancy", "searched": {"PET-MAD": {"starts": 178, "forms": 140, "paths": 282}, "r²SCAN": {"forms": 17, "paths": 11, "further_tops_looked_at": 21}}, "forms": [{"form": "A", "Ti": {"height_A": -2.82, "neighbours_A": {"Mo": [2.51, 2.56, 2.81, 2.81, 3.25], "Si": [2.59, 2.59, 2.68, 2.68, 2.83, 2.97]}, "next_atom_beyond_those_A": 3.61, "Voronoi_volume_A3": 15.6, "from_the_nearest_Si_site_A": 0.73, "Bader_charge_e": 1.3}, "emptiest_Si_site_before_it_was_emptied": {"height_A": -1.41, "neighbours_A": {"Mo": [2.44, 2.6, 2.64, 2.64], "Si": [2.45, 2.56, 2.56, 2.57, 3.03, 3.03], "Ti": [2.47]}, "next_atom_beyond_those_A": 3.97, "Voronoi_volume_A3": 12.9}, "nearest_atom_to_that_site_now_A": 1.74, "Ti_to_that_A": 1.74, "over_the_lowest_form_eV": {"r²SCAN": 0.0}}, {"form": "B", "Ti": {"height_A": -1.27, "neighbours_A": {"Si": [2.54, 2.7, 2.76, 2.85, 3.26], "Mo": [2.57, 2.59, 2.64, 2.91], "Ti": [2.88, 2.89, 3.26]}, "next_atom_beyond_those_A": 3.78, "Voronoi_volume_A3": 16.0, "from_the_nearest_Si_site_A": 0.28, "Bader_charge_e": 1.08}, "emptiest_Si_site_before_it_was_emptied": {"height_A": -1.41, "neighbours_A": {"Mo": [2.44, 2.6, 2.64, 2.64], "Si": [2.45, 2.56, 2.56, 2.57, 3.03, 3.03], "Ti": [2.47]}, "next_atom_beyond_those_A": 3.97, "Voronoi_volume_A3": 12.9}, "nearest_atom_to_that_site_now_A": 2.27, "Ti_to_that_A": 2.36, "over_the_lowest_form_eV": {"r²SCAN": 0.38}}, {"form": "C", "Ti": {"height_A": -3.37, "neighbours_A": {"Mo": [2.6, 2.61, 2.65, 2.65, 2.7], "Si": [2.63, 2.64, 2.68, 2.68, 2.69, 3.18, 3.18, 3.38, 3.38]}, "next_atom_beyond_those_A": 4.07, "Voronoi_volume_A3": 14.0, "from_the_nearest_Si_site_A": 0.03, "Bader_charge_e": 1.31}, "emptiest_Si_site_before_it_was_emptied": {"height_A": -1.41, "neighbours_A": {"Mo": [2.44, 2.6, 2.64, 2.64], "Si": [2.45, 2.56, 2.56, 2.57, 3.03, 3.03], "Ti": [2.47]}, "next_atom_beyond_those_A": 3.97, "Voronoi_volume_A3": 12.9}, "nearest_atom_to_that_site_now_A": 2.27, "Ti_to_that_A": 5.09, "over_the_lowest_form_eV": {"r²SCAN": 0.66}}, {"form": "D", "Ti": {"height_A": -2.75, "neighbours_A": {"Mo": [2.51, 2.61, 2.81, 2.81], "Si": [2.6, 2.61, 2.79, 2.79, 2.82, 3.09]}, "next_atom_beyond_those_A": 3.31, "Voronoi_volume_A3": 16.6, "from_the_nearest_Si_site_A": 0.65, "Bader_charge_e": 1.3}, "emptiest_Si_site_before_it_was_emptied": {"height_A": -1.1, "neighbours_A": {"Mo": [2.59, 2.59, 2.65, 2.66], "Si": [2.6, 2.64, 2.7, 2.7], "Ti": [2.69, 2.69]}, "next_atom_beyond_those_A": 3.24, "Voronoi_volume_A3": 14.2}, "nearest_atom_to_that_site_now_A": 2.01, "Ti_to_that_A": 2.01, "over_the_lowest_form_eV": {"r²SCAN": 1.05}}, {"form": "E", "Ti": {"height_A": -1.36, "neighbours_A": {"Si": [2.52, 2.64, 2.68, 2.7, 2.88, 3.19], "Mo": [2.56, 2.57, 2.59, 2.79], "Ti": [2.6]}, "next_atom_beyond_those_A": 3.65, "Voronoi_volume_A3": 14.2, "from_the_nearest_Si_site_A": 0.32, "Bader_charge_e": 1.05, "moment_muB": 0.21}, "emptiest_Si_site_before_it_was_emptied": {"height_A": -1.08, "neighbours_A": {"Mo": [2.57, 2.62, 2.64, 2.66], "Si": [2.59, 2.6, 2.68, 2.69], "Ti": [2.7, 2.71]}, "next_atom_beyond_those_A": 3.24, "Voronoi_volume_A3": 14.2}, "nearest_atom_to_that_site_now_A": 2.27, "Ti_to_that_A": 4.26, "over_the_lowest_form_eV": {"r²SCAN": 1.71}}], "main_hops": [{"hop": 1, "between_forms": ["B", "E"], "atoms_that_move_A": [["Si", 2.25], ["Ti", 2.05]], "Ti_at_the_top": {"height_A": -1.37, "neighbours_A": {"Mo": [2.47, 2.52, 2.71], "Si": [2.5, 2.63, 2.77, 2.85, 2.87], "Ti": [2.7]}, "next_atom_beyond_those_A": 3.24, "Voronoi_volume_A3": 15.1, "Bader_charge_e": 1.04, "moment_muB": 0.21}, "top_over_its_two_ends_eV": {"r²SCAN": [1.42, 0.09]}, "top_over_the_lowest_form_eV": {"r²SCAN": 1.8}}, {"hop": 2, "between_forms": ["one that isn't listed", "one that isn't listed"], "atoms_that_move_A": [["Si", 2.55]], "Si_at_the_top": {"height_A": -1.26, "neighbours_A": {"Mo": [2.37, 2.43], "Si": [2.46], "Ti": [2.6, 2.68]}, "next_atom_beyond_those_A": 3.04, "Voronoi_volume_A3": 17.6, "Bader_charge_e": -0.42}, "top_over_the_lowest_form_eV": {"r²SCAN": 2.08}}, {"hop": 3, "between_forms": ["one that isn't listed", "one that isn't listed"], "atoms_that_move_A": [["Si", 2.51]], "Si_at_the_top": {"height_A": -3.63, "neighbours_A": {"Mo": [2.38, 2.39], "Si": [2.46, 2.48, 2.5]}, "next_atom_beyond_those_A": 2.76, "Voronoi_volume_A3": 15.5, "Bader_charge_e": -0.03}, "top_over_the_lowest_form_eV": {"r²SCAN": 2.09}}, {"hop": 4, "between_forms": ["one that isn't listed", "one that isn't listed"], "atoms_that_move_A": [["Si", 2.49]], "Si_at_the_top": {"height_A": -2.43, "neighbours_A": {"Mo": [2.4, 2.44, 2.82], "Si": [2.4, 2.54, 2.92], "Ti": [2.73]}, "next_atom_beyond_those_A": 3.08, "Voronoi_volume_A3": 16.7, "Bader_charge_e": -0.13}, "top_over_the_lowest_form_eV": {"r²SCAN": 2.14}}, {"hop": 5, "between_forms": ["C", "D"], "atoms_that_move_A": [["Si", 2.58], ["Si", 2.33]], "Si_at_the_top": {"height_A": -0.72, "neighbours_A": {"Mo": [2.42, 2.52], "Ti": [2.43, 2.56, 2.7, 2.96]}, "next_atom_beyond_those_A": 3.06, "Voronoi_volume_A3": 17.5, "Bader_charge_e": -0.8}, "top_over_its_two_ends_eV": {"r²SCAN": [1.56, 1.16]}, "top_over_the_lowest_form_eV": {"r²SCAN": 2.21}}], "lowest_route_along_[-111]": {"hops_in_a_repeat": 22, "repeat_A": {"[-111]": 4.54, "the normal to [-111]": 7.84}, "highest_hop": 5, "migration_barrier_eV": {"r²SCAN": 2.21, "PBEsol": 2.14, "RPBE": 2.01}}, "lowest_route_along_the_normal_to_[-111]": {"hops_in_a_repeat": 22, "repeat_A": {"[-111]": 4.54, "the normal to [-111]": 7.84}, "highest_hop": 5, "migration_barrier_eV": {"r²SCAN": 2.21, "PBEsol": 2.14, "RPBE": 2.01}}}], "result": {"in the perfect crystal": {"migration_barrier_eV": {"r²SCAN": 1.11, "PBEsol": 1.11, "RPBE": 1.05}}, "along [-111]": {"migration_barrier_eV": {"r²SCAN": 2.21, "PBEsol": 2.14, "RPBE": 2.01}}, "along the normal to [-111]": {"migration_barrier_eV": {"r²SCAN": 2.21, "PBEsol": 2.14, "RPBE": 2.01}}, "segregation_energy_eV_negative_if_bound": {"r²SCAN": -0.85, "PBEsol": -0.81, "RPBE": -0.77}, "easiest_top_over_the_lowest_state_in_the_perfect_crystal_eV": {"r²SCAN": 1.36, "PBEsol": 1.33, "RPBE": 1.25}, "easiest_direction_less_the_perfect_crystal_eV": {"r²SCAN": 1.1, "PBEsol": 1.03, "RPBE": 0.97}, "agreement": "The methods agree on the sign. In r²SCAN, PBEsol and RPBE the migration barrier is higher along the interface. They span 0.13 eV, or 12% of the largest.", "with_the_segregation_energy_counted": {"about": "That difference plus the segregation energy is the change in the activation energy of the flux that this defect carries, while it's dilute and in equilibrium with the perfect crystal. A strongly bound one soon fills its sites, and then gains less. Another defect may carry more.", "easiest_direction_less_the_perfect_crystal_eV": {"r²SCAN": 0.25, "PBEsol": 0.22, "RPBE": 0.2}, "agreement": "The methods agree on the sign. In r²SCAN, PBEsol and RPBE that flux has a higher activation energy along the interface. They span 0.05 eV, or 20% of the largest."}, "log10_rates": {"about": "The common logarithm of (kT/h) exp(−E/kT), per second, with that migration barrier as E. The prefactor is assumed, and entropies and correlation are left out, so it may be off by a few powers of ten. It's for a defect that is already there.", "at_100_C": {"easiest direction": {"r²SCAN": -17.0, "PBEsol": -16.0, "RPBE": -14.3, "spread": 2.7}, "perfect crystal": {"r²SCAN": -2.1, "PBEsol": -2.1, "RPBE": -1.3, "spread": 0.8}}, "at_400_C": {"easiest direction": {"r²SCAN": -3.4, "PBEsol": -2.9, "RPBE": -1.9, "spread": 1.5}, "perfect crystal": {"r²SCAN": 4.8, "PBEsol": 4.8, "RPBE": 5.3, "spread": 0.5}}}}, "structures": {"of": "Ti in place of Si, with one Si vacancy, at the interface, relaxed in r²SCAN", "cell_A": [[9.0347, 0.0, 0.0], [4.4959, 7.8367, 0.0], [1.122, 0.6498, 23.1592]], "interface_at_z_A": 11.58, "symbols": "Mo Mo Mo Mo N N N N N N N N N Ti Ti Ti Ti Ti Ti Ti Ti Ti Si Si Si Si Si Si Si Si Mo Mo Mo Mo Mo Mo Mo Mo Mo Mo Mo Mo Mo Mo Mo Mo Mo Mo Mo Mo Ti Ti Ti Ti Ti Ti Ti Ti Ti N N N N N N N N N Ti Ti Ti Ti Ti Ti Ti Ti Ti N N N N N N N N N Ti Ti Ti Ti Ti Ti Ti Ti Ti Si Si Si Si Si Si Si Si Si Si Si Si Si Si Si Si Si Si Si Si Si Si Si Si Si Si Si Si Si Si Si Si Si Si Si Si Si Si Ti", "lowest_form_A": [[6.08, 7.78, 22.3], [10.6, 7.78, 22.23], [3.84, 3.87, 22.32], [8.34, 3.87, 22.3], [10.6, 6.02, 18.74], [7.62, 0.83, 18.73], [9.1, 3.43, 18.81], [4.58, 6.04, 18.8], [1.58, 0.82, 18.81], [3.08, 3.43, 18.8], [7.6, 6.05, 18.8], [4.58, 0.82, 18.74], [6.09, 3.43, 18.8], [9.11, 5.2, 19.95], [10.59, 7.78, 19.71], [7.58, 2.53, 19.94], [12.1, 5.19, 19.9], [13.57, 7.78, 19.94], [10.6, 2.55, 20.03], [6.1, 5.18, 20.01], [7.62, 7.78, 19.95], [4.6, 2.54, 19.9], [3.79, 1.31, 22.15], [10.63, 2.57, 22.5], [8.43, 1.29, 22.16], [6.06, 2.59, 22.18], [6.07, 5.16, 22.48], [12.87, 6.44, 22.18], [10.64, 5.1, 22.15], [8.3, 6.46, 22.19], [6.12, 5.19, 1.38], [10.62, 5.18, 1.34], [3.86, 1.26, 1.34], [8.36, 1.25, 1.38], [7.25, 3.23, 3.63], [2.73, 3.23, 3.64], [9.49, 7.14, 3.6], [4.98, 7.14, 3.63], [8.39, 1.27, 5.9], [3.89, 1.26, 5.87], [10.64, 5.21, 5.87], [6.12, 5.19, 5.9], [4.98, 7.13, 8.22], [9.46, 7.13, 8.11], [2.82, 3.28, 8.07], [7.24, 3.24, 8.22], [6.12, 5.19, 10.46], [10.59, 5.21, 10.38], [3.86, 1.22, 10.38], [8.17, 1.14, 10.52], [4.56, 2.57, 12.72], [6.06, 5.16, 12.97], [7.54, 7.75, 12.68], [7.56, 2.56, 12.78], [9.05, 5.15, 12.68], [10.57, 7.77, 12.67], [10.58, 2.54, 12.52], [12.1, 5.14, 12.72], [13.6, 7.75, 12.78], [6.06, 1.68, 13.86], [7.59, 4.29, 13.94], [9.07, 6.9, 13.84], [9.1, 1.68, 13.86], [10.58, 4.27, 13.84], [12.08, 6.89, 13.86], [3.05, 1.68, 13.84], [4.55, 4.28, 13.93], [6.07, 6.91, 13.94], [4.58, 0.8, 15.03], [6.07, 3.39, 15.13], [7.61, 6.05, 15.12], [7.58, 0.8, 15.05], [9.1, 3.42, 15.07], [10.58, 6.04, 15.03], [1.57, 0.82, 15.07], [3.06, 3.42, 15.06], [4.53, 6.04, 15.13], [10.58, 7.77, 16.29], [7.61, 2.56, 16.33], [9.1, 5.15, 16.33], [13.61, 7.79, 16.33], [10.6, 2.55, 16.33], [12.09, 5.14, 16.33], [7.56, 7.79, 16.33], [4.55, 2.55, 16.33], [6.08, 5.17, 16.37], [9.07, 6.9, 17.54], [6.1, 1.7, 17.54], [7.59, 4.3, 17.63], [12.12, 6.9, 17.54], [9.1, 1.68, 17.58], [10.6, 4.3, 17.57], [6.08, 6.91, 17.63], [3.08, 1.68, 17.57], [4.59, 4.3, 17.62], [8.37, 6.49, 1.31], [6.09, 7.79, 1.36], [3.84, 6.49, 1.36], [10.6, 7.79, 1.31], [6.11, 2.57, 1.36], [3.83, 3.86, 1.42], [1.61, 2.58, 1.43], [8.36, 3.87, 1.36], [9.51, 4.54, 3.64], [7.23, 5.83, 3.64], [5.0, 4.54, 3.66], [11.74, 5.84, 3.62], [7.26, 0.62, 3.67], [4.99, 1.91, 3.62], [2.75, 0.62, 3.64], [9.5, 1.91, 3.66], [10.63, 2.57, 5.99], [8.38, 3.86, 5.94], [6.14, 2.59, 5.93], [3.87, 3.88, 5.89], [12.91, 6.5, 5.93], [10.62, 7.8, 5.89], [8.37, 6.49, 5.87], [6.09, 7.81, 5.94], [2.76, 0.64, 8.13], [7.33, 0.66, 8.14], [5.0, 1.92, 8.18], [5.0, 4.54, 8.25], [11.76, 5.84, 8.18], [9.53, 4.54, 8.13], [7.23, 5.83, 8.22], [8.35, 6.48, 10.44], [5.99, 8.04, 10.54], [12.87, 6.44, 10.49], [10.56, 7.76, 10.17], [6.07, 2.59, 10.49], [3.6, 3.73, 10.51], [8.53, 3.66, 10.54], [9.72, 2.04, 8.76]], "top_of_the_easiest_route_A": [[6.08, 7.78, 22.3], [10.6, 7.78, 22.23], [3.84, 3.87, 22.32], [8.34, 3.87, 22.3], [10.6, 6.02, 18.74], [7.62, 0.83, 18.73], [9.1, 3.43, 18.81], [4.58, 6.04, 18.8], [1.58, 0.82, 18.81], [3.08, 3.43, 18.8], [7.6, 6.05, 18.8], [4.58, 0.82, 18.74], [6.09, 3.43, 18.8], [9.11, 5.2, 19.95], [10.59, 7.78, 19.71], [7.58, 2.53, 19.94], [12.1, 5.19, 19.9], [13.57, 7.78, 19.94], [10.6, 2.55, 20.03], [6.1, 5.18, 20.01], [7.62, 7.78, 19.95], [4.6, 2.54, 19.9], [3.79, 1.31, 22.15], [10.63, 2.57, 22.5], [8.43, 1.29, 22.16], [6.06, 2.59, 22.18], [6.07, 5.16, 22.48], [12.87, 6.44, 22.18], [10.64, 5.1, 22.15], [8.3, 6.46, 22.19], [6.08, 5.19, 1.37], [10.57, 5.19, 1.33], [3.81, 1.26, 1.33], [8.31, 1.25, 1.37], [7.16, 3.23, 3.61], [2.65, 3.24, 3.61], [9.41, 7.15, 3.6], [4.89, 7.15, 3.61], [8.27, 1.28, 5.85], [3.75, 1.31, 5.84], [10.53, 5.19, 5.85], [5.99, 5.2, 5.88], [4.8, 7.18, 8.17], [9.4, 7.2, 8.0], [2.58, 3.25, 8.13], [7.07, 3.23, 8.14], [5.56, 5.15, 10.52], [10.4, 5.25, 10.39], [3.71, 1.25, 10.38], [8.21, 1.21, 10.38], [4.62, 2.6, 12.7], [6.21, 5.17, 12.92], [7.61, 7.76, 12.71], [7.65, 2.56, 12.72], [9.2, 5.18, 12.92], [10.68, 7.77, 12.66], [10.69, 2.54, 12.66], [12.2, 5.17, 12.74], [13.64, 7.74, 12.74], [6.14, 1.7, 13.84], [7.67, 4.27, 13.97], [9.14, 6.94, 13.87], [9.16, 1.68, 13.87], [10.69, 4.26, 13.92], [12.16, 6.9, 13.88], [3.13, 1.67, 13.88], [4.64, 4.29, 13.94], [6.13, 6.92, 13.93], [4.64, 0.81, 15.04], [6.14, 3.41, 15.11], [7.64, 6.05, 15.15], [7.64, 0.8, 15.04], [9.15, 3.4, 15.11], [10.67, 6.06, 15.08], [1.61, 0.81, 15.08], [3.12, 3.42, 15.09], [4.6, 6.05, 15.12], [10.62, 7.79, 16.31], [7.64, 2.55, 16.34], [9.13, 5.15, 16.35], [13.64, 7.79, 16.34], [10.64, 2.55, 16.34], [12.14, 5.15, 16.34], [7.6, 7.8, 16.34], [4.61, 2.56, 16.34], [6.11, 5.17, 16.37], [9.09, 6.9, 17.55], [6.11, 1.7, 17.54], [7.6, 4.3, 17.64], [12.13, 6.91, 17.54], [9.11, 1.68, 17.59], [10.62, 4.3, 17.59], [6.09, 6.91, 17.63], [3.1, 1.68, 17.58], [4.61, 4.3, 17.61], [8.32, 6.5, 1.3], [6.05, 7.79, 1.35], [3.8, 6.49, 1.35], [10.56, 7.79, 1.3], [6.07, 2.57, 1.35], [3.79, 3.87, 1.41], [1.57, 2.58, 1.42], [8.32, 3.88, 1.35], [9.43, 4.55, 3.62], [7.15, 5.84, 3.64], [4.92, 4.55, 3.65], [11.66, 5.84, 3.61], [7.17, 0.62, 3.62], [4.9, 1.92, 3.61], [2.67, 0.62, 3.62], [9.41, 1.92, 3.63], [10.53, 2.59, 5.88], [8.24, 3.91, 5.91], [6.02, 2.6, 5.91], [3.74, 3.89, 5.89], [12.78, 6.51, 5.89], [10.5, 7.81, 5.84], [8.25, 6.5, 5.9], [6.0, 7.78, 5.93], [2.62, 0.67, 8.15], [9.32, 1.94, 8.12], [7.13, 0.64, 8.1], [4.85, 1.94, 8.17], [4.85, 4.56, 8.16], [11.59, 5.86, 8.18], [9.35, 4.57, 8.15], [7.94, 5.47, 10.86], [6.0, 7.81, 10.48], [12.55, 6.6, 10.5], [10.38, 7.85, 10.16], [6.07, 2.58, 10.47], [3.46, 3.72, 10.56], [10.24, 2.7, 10.19], [7.15, 5.92, 8.46]]}, "run_times": ["search for forms and paths on the learned potential PET-MAD (134 atoms): 1,077 s on 16 vCPUs (AMD EPYC).", "r²SCAN relaxations of forms, paths and saddles in the DFT code, 14 runs (134 atoms): 13 to 118 s each on one H100.", "force constants on the learned potential PET-MAD, from which DFT's optimiser starts, 8 runs (134 atoms): 40 to 193 s each on 8 vCPUs (AMD EPYC, Intel Xeon).", "search for forms and paths on the learned potential PET-MAD, 15 runs (80 to 134 atoms): 2 to 284 s each on 8 vCPUs (AMD EPYC, Intel Xeon).", "r²SCAN single point, with a search for lower electronic states, in the DFT code, 12 runs (134 to 432 atoms): 35 to 101 s each on one H100.", "PBEsol stresses of the perfect crystal, for its lattice, in the DFT code (3 atoms): 20 s on 16 vCPUs (AMD EPYC).", "PBEsol single point, with a search for lower electronic states, in the DFT code, 4 runs (134 to 432 atoms): 23 to 28 s each on one H100.", "RPBE stresses of the perfect crystal, for its lattice, in the DFT code (3 atoms): 19 s on 16 vCPUs (AMD EPYC).", "RPBE single point, with a search for lower electronic states, in the DFT code, 4 runs (134 to 432 atoms): 23 to 31 s each on one H100.", "r²SCAN single point, with a search for lower electronic states, in the DFT code (135 atoms): 41 s on one H200.", "PBEsol single point, with a search for lower electronic states, in the DFT code (135 atoms): 19 s on one H200.", "RPBE single point, with a search for lower electronic states, in the DFT code (135 atoms): 23 s on one H200.", "r²SCAN relaxations of forms, paths and saddles in the DFT code, 3 runs (80 atoms): 296 to 344 s each on 8 vCPUs (AMD EPYC, AMD EPYC 9755).", "r²SCAN single point, with a search for lower electronic states, in the DFT code, 7 runs (80 to 81 atoms): 231 to 742 s each on 8 vCPUs (AMD EPYC, AMD EPYC 9755, Intel Xeon).", "PBEsol single point, with a search for lower electronic states, in the DFT code, 5 runs (80 to 81 atoms): 120 to 249 s each on 8 vCPUs (AMD EPYC, AMD EPYC 9755).", "RPBE single point, with a search for lower electronic states, in the DFT code, 5 runs (80 to 81 atoms): 118 to 282 s each on 8 vCPUs (AMD EPYC, AMD EPYC 9755).", "r²SCAN relaxation (80 atoms): 73 s on 8 vCPUs (AMD EPYC 9755).", "rev-vdW-DF2 stresses of the perfect crystal, for its lattice, in the DFT code (3 atoms): 36 s on 16 vCPUs (Intel Xeon).", "rev-vdW-DF2 single point, with a search for lower electronic states, in the DFT code, 2 runs (80 to 81 atoms): 190 to 227 s each on 8 vCPUs (AMD EPYC 9755, Intel Xeon).", "r²SCAN relaxation (431 atoms): 18 s on one H100.", "rev-vdW-DF2 single point, with a search for lower electronic states, in the DFT code, 2 runs (431 to 432 atoms): 26 to 33 s each on one H100."]}